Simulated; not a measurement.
{"material": "amorphous Ge₁₃As₇Se₅₁.₂Te₂₈.₈", "family": "chalcogenide glasses", "design": {"Ge": 13, "As": 7, "Sb": 0, "Si": 0, "Ga": 0, "chalcogens": {"Se": 64, "Te": 36}}, "nominal_atomic_percent": {"Ge": 13, "As": 7, "Se": 51.2, "Te": 28.8}, "method": "One small cell of this glass, which a learned potential quenched from the melt. r²SCAN-D3 in the DFT code relaxed the atoms without spin, in a cell whose volume the potential had set, and HSE06 was run on the result. A gap lies between a cell's highest filled and lowest empty levels at Γ. The gap without tail states leaves about four orbitals per hundred atoms out of each band. The formation energy is from the elements' crystals, with no correction. The quench is many orders of magnitude faster than any real melt's, and the glass has no hydrogen or pores, so a deposited film may be denser or lighter. This composition may crystallise or unmix when it is really melted. In tests r²SCAN-D3 lowered the potential's resting cells by 20 to 75 meV/atom, so the potential's structures are approximate.", "check_against_measurements": "None of these values has been checked against measurements.", "atoms_in_the_cell": {"As": 6, "Ge": 10, "Se": 41, "Te": 23}, "shows_crystalline_order": false, "formation_energy_ev_per_atom": -0.022, "r2scan_gap_ev": 0.839, "r2scan_gap_without_tail_states_ev": 1.328, "hse06_gap_ev": 1.225, "hse06_gap_without_tail_states_ev": 1.803, "relaxation": {"converged": true, "steps": 21, "energy_change_ev": -2.115, "largest_force_left_ev_per_angstrom": 0.068}, "structure_from_the_learned_potential": {"cubic_cell_side_angstrom": 13.839, "positions_angstrom": {"As": [[1.621, 8.511, 12.118], [2.263, 5.421, 8.964], [12.44, 2.246, 12.603], [9.864, 8.859, 1.963], [10.917, 5.631, 3.407], [7.165, 3.298, 10.934]], "Ge": [[5.204, 0.401, 11.218], [6.924, 13.796, 4.689], [5.121, 2.037, 2.476], [7.84, 3.689, 4.816], [13.485, 0.996, 9.429], [4.628, 2.328, 8.575], [3.864, 4.706, 0.752], [4.985, 12.551, 2.639], [3.186, 6.557, 12.26], [5.312, 11.324, 13.17]], "Se": [[7.137, 5.639, 6.003], [5.368, 12.016, 4.911], [7.913, 4.259, 2.476], [11.781, 10.78, 11.621], [9.917, 3.178, 5.852], [0.897, 13.078, 10.45], [3.911, 13.189, 12.887], [8.488, 10.277, 9.162], [11.942, 12.063, 1.867], [13.673, 2.997, 10.688], [4.07, 0.181, 7.666], [4.895, 6.732, 0.065], [6.984, 2.695, 8.595], [1.94, 4.749, 13.188], [11.755, 3.625, 2.254], [13.792, 4.228, 5.262], [7.737, 8.241, 0.977], [1.69, 7.452, 7.701], [4.907, 9.616, 7.387], [4.215, 6.232, 10.13], [7.375, 1.091, 11.93], [8.75, 13.314, 6.1], [11.448, 11.515, 4.109], [7.016, 0.042, 2.231], [4.706, 10.514, 1.488], [3.809, 2.292, 10.776], [12.372, 9.302, 4.265], [11.176, 0.496, 9.188], [3.297, 0.351, 2.527], [1.466, 8.266, 2.006], [2.761, 10.106, 10.743], [5.132, 2.829, 0.142], [11.13, 6.897, 1.366], [6.063, 2.11, 5.339], [9.54, 3.833, 10.823], [11.842, 8.574, 8.025], [13.03, 6.311, 4.473], [0.617, 1.551, 7.342], [4.944, 9.606, 11.539], [7.647, 11.761, 12.998], [9.299, 8.282, 4.279]], "Te": [[8.152, 9.269, 12.491], [11.421, 8.295, 11.925], [9.147, 6.131, 9.743], [1.279, 11.194, 6.969], [10.876, 0.283, 11.691], [0.523, 0.718, 13.602], [5.577, 12.66, 9.165], [13.666, 13.321, 6.056], [1.209, 3.233, 3.255], [0.643, 9.949, 0.34], [10.821, 6.234, 7.542], [6.999, 8.385, 8.302], [10.252, 10.448, 7.286], [1.056, 9.772, 4.132], [6.954, 7.272, 4.055], [10.341, 0.92, 4.723], [13.687, 7.21, 10.699], [3.539, 4.756, 3.352], [3.696, 7.73, 6.135], [9.589, 2.734, 1.292], [13.458, 11.056, 9.512], [3.525, 4.086, 7.061], [13.291, 0.405, 2.257]]}}, "structure_relaxed_by_dft": {"cubic_cell_side_angstrom": 13.839, "positions_angstrom": {"As": [[1.53, 8.632, 12.183], [2.083, 5.643, 8.916], [12.837, 2.755, 12.906], [10.14, 8.462, 1.525], [10.621, 5.37, 3.166], [7.307, 3.44, 10.83]], "Ge": [[5.335, 0.511, 11.195], [7.04, 13.638, 4.775], [5.12, 2.046, 2.523], [7.708, 3.574, 4.687], [13.131, 0.956, 9.679], [4.635, 2.502, 8.514], [3.806, 4.724, 0.717], [5.031, 12.49, 2.793], [3.124, 6.733, 12.331], [5.307, 11.31, 13.245]], "Se": [[7.011, 5.626, 5.731], [5.552, 11.818, 5.033], [7.697, 4.044, 2.337], [12.613, 10.845, 12.178], [9.796, 3.229, 5.761], [0.838, 13.244, 10.569], [4.185, 13.357, 13.04], [8.539, 10.117, 8.894], [11.997, 11.943, 1.292], [13.591, 3.071, 10.677], [3.928, 0.387, 7.684], [4.915, 6.731, 0.021], [6.979, 2.919, 8.495], [1.746, 5.091, 13.381], [11.465, 3.184, 2.336], [13.675, 4.16, 5.175], [7.977, 7.971, 0.571], [1.716, 7.485, 7.377], [4.972, 9.532, 7.701], [4.051, 6.242, 10.181], [7.55, 1.21, 11.806], [9.032, 13.248, 5.95], [11.316, 11.574, 3.483], [7.131, 13.662, 2.364], [4.706, 10.492, 1.559], [4.012, 2.452, 10.79], [12.346, 9.515, 4.184], [10.853, 0.443, 10.201], [3.315, 0.225, 2.753], [1.522, 7.986, 2.195], [2.702, 10.22, 10.79], [4.853, 2.767, 0.104], [11.309, 6.401, 1.127], [6.129, 1.944, 5.461], [9.71, 3.639, 10.499], [11.923, 8.416, 7.837], [12.469, 6.106, 4.64], [13.493, 1.598, 7.436], [4.897, 9.648, 11.573], [7.662, 11.754, 13.115], [9.387, 8.219, 3.855]], "Te": [[8.248, 9.4, 12.356], [11.414, 8.63, 11.834], [9.783, 6.17, 10.258], [1.253, 11.644, 6.957], [11.292, 0.568, 12.694], [1.036, 1.329, 0.07], [5.592, 12.891, 9.036], [13.118, 13.321, 6.046], [1.027, 3.418, 3.069], [0.345, 9.765, 0.516], [10.976, 6.088, 7.642], [6.929, 8.164, 8.688], [10.204, 10.086, 6.962], [1.072, 9.592, 4.061], [6.946, 7.381, 3.913], [10.339, 1.102, 4.486], [13.663, 7.198, 10.852], [3.56, 4.596, 3.338], [3.857, 7.943, 6.094], [9.337, 2.587, 0.926], [13.808, 11.126, 9.422], [3.155, 4.073, 7.107], [13.523, 0.149, 2.118]]}}, "run_times": ["a learned potential's quench at 0.5 K/ps in LAMMPS, 4 melts to a run, 4 runs (399 to 400 atoms): 5,298 to 5,511 s each on 4 vCPUs (AMD EPYC).", "a learned potential's quench of 6 small cells in LAMMPS (80 atoms): 155 s on 4 vCPUs (Intel Xeon).", "r²SCAN-D3 relaxation, 6 runs (79 to 81 atoms): 175 to 844 s each on 16 vCPUs (AMD EPYC).", "r²SCAN-D3 single point, 6 runs (79 to 81 atoms): 11 to 38 s each on 16 vCPUs (AMD EPYC, Intel Xeon).", "HSE06 single point, 6 runs (79 to 81 atoms): 38 to 99 s each on 16 vCPUs (AMD EPYC, Intel Xeon)."]}